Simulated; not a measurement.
{"formula": "BaHf2O5", "space_group": "C2/m", "property": "elastic stiffness", "method": {"name": "r²SCAN, from the stresses under strains of about 1% with the atoms relaxed, at 0 K", "program": "dft", "known_error": "In our tests of r²SCAN on semiconductors and insulators without moments, the bulk modulus was typically 6% from the measured one (167 crystals), and the shear modulus 4%, mostly too high (57)."}, "notes": ["The constants are the independent ones, in Voigt's notation, with x along a and y in the plane of a and b.", "The first three moduli are a polycrystal's, as Hill's means of Reuss's and Voigt's bounds, and they give the sound speeds and the Debye temperature. The hydrostatic bulk modulus is a single crystal's, in the limit of zero pressure. The minimum conductivity is Cahill's estimate of what vibrations alone would carry in the same solid fully disordered, at high temperature, and isn't the crystal's.", "An elastically stable crystal can still have unstable vibrations.", "The values leave out spin–orbit coupling.", "The remaining notes are on the crystal's structure and ground state.", "The gap in r²SCAN is typically 20 to 30% too narrow, by our tests."], "structure": {"cell": {"a": 18.239, "b": 4.098, "c": 9.808, "beta": 102.3}, "sites": [["Ba", "2a", 0, 0, 0], ["Ba", "4i", 0.1484, 0, 0.4995], ["Hf", "4i", 0.2919, 0, 0.1292], ["Hf", "4i", 0.3421, 0, 0.8177], ["Hf", "4i", 0.462, 0, 0.2918], ["O", "2d", 0, 0.5, 0.5], ["O", "4i", 0.0379, 0, 0.7226], ["O", "4i", 0.1765, 0, 0.1612], ["O", "4i", 0.2371, 0, 0.8993], ["O", "4i", 0.297, 0, 0.6213], ["O", "4i", 0.3501, 0, 0.3193], ["O", "4i", 0.3872, 0, 0.0605], ["O", "4i", 0.4489, 0, 0.8077]], "relaxed_in": "r²SCAN", "starting_structure": "a guess, made by putting other elements into another crystal's structure, and relaxing or resizing it with learned potentials"}, "values": {"bulk_modulus_GPa": 131, "shear_modulus_GPa": 60.5, "young_modulus_GPa": 157, "poisson_ratio": 0.3, "elastically_stable": true, "elastic_constants_GPa": {"C11": 200, "C12": 96.0, "C13": 88.1, "C22": 308, "C23": 93.5, "C33": 162, "C44": 81.6, "C55": 47.6, "C66": 58.0, "C15": 0.8, "C25": -7.5, "C35": -11.4, "C46": -13.3}, "density_g_per_cm3": 7.99, "hydrostatic_bulk_modulus_GPa": 126, "bulk_modulus_bounds_GPa": [126, 136], "shear_modulus_bounds_GPa": [57.4, 63.7], "universal_anisotropy_index": 0.63, "bulk_over_shear_modulus": 2.17, "young_moduli_along_x_y_z_GPa": [143, 241, 111], "linear_compressibilities_along_x_y_z_per_TPa": [2.59, 1.21, 4.14], "longitudinal_sound_speed_km_per_s": 5.15, "transverse_sound_speed_km_per_s": 2.75, "mean_sound_speed_km_per_s": 3.07, "debye_temperature_K": 372, "minimum_lattice_thermal_conductivity_W_per_m_K": 0.98}, "ground_state": {"method": "r²SCAN", "program": "dft", "energy_above_hull_meV_per_atom": 93, "magnetic_order": "none"}, "run_times": {"this_property": ["r²SCAN relaxation in a fixed cell for the elastic constants, 9 runs (24 atoms, 60 k-points): from 16 s (3 steps) to 44 s (6 steps) on 16 vCPUs (AMD EPYC), summing to 4.8 min."]}}